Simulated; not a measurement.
{"subject": "Diffusion of H along the Σ5 (210)[001] symmetric tilt boundary of Ag (fcc)", "series": ["Solutes and the host's own atoms diffusing along the Σ5 (210)[001] symmetric tilt boundary of Ag (fcc), in which the moving element changes", "Diffusion of H along grain boundaries of Ag (fcc), in which the boundary changes", "Diffusion of H along the Σ5 (210)[001] symmetric tilt boundary of metals, in which the host changes"], "method": "Plane-wave PAW r²SCAN, at a cutoff of 510 eV, with no spin–orbit coupling, zero-point energy, tunnelling or entropy. The periodic cell has 116 sites and one defect, 8.2 Å from its images. Its size is fixed, as are the atoms at its second boundary, 13.6 Å away. The perfect crystal's cell has 108 sites, and meshes that are about as dense. A learned potential proposed the defect's forms and the hops between them, some of several atoms at once, within about 4.5 Å of the boundary. An optimiser of ours then relaxed on r²SCAN's forces the forms that might be lowest, and the forms and saddles of the lowest routes, aiming at 0.03 eV/Å, on 5 k-points and with a Gaussian smearing of 0.25 eV. Those runs had no spin. Hops in which atoms pass from site to site in a ring round the cell were left out. Each relaxed hop was traced from end to end, in steps that move no atom by more than about 0.7 Å, so a short one may have no points but its ends and its top. No frequencies were calculated. Each energy is a single point on 27 k-points, with a search for lower electronic states, extrapolated from a smearing of 0.15 eV. There the program solves a few k-points and interpolates to the rest, and the search's trials take a coarser mesh. The other methods are such single points on r²SCAN's deciding structures, on 27 k-points, scaled to their own volume of Ag: PBEsol (480 eV, lengths × 0.9869) and RPBE (480 eV, lengths × 1.0255). Lengths, charges and moments are r²SCAN's. A route is a chain of hops that carries H on without end, at least partly along the named direction, and its migration barrier is its highest point over that defect's lowest form. Each activation energy counts from the lowest state in its own cell, so where the boundary binds the mover it can have a higher one than the crystal and still carry more. An activation energy adds the cost of forming that defect from the lowest state of H in the same cell, with the host's atoms taken from or given to the perfect crystal. H was made to travel only as an interstitial.", "known_errors": "In random cases without a gap, a second search, twice as hard and on another potential, changed the easiest direction's value by 0.03 eV on average (2% of the mean value), and by over 0.1 eV in 4 of 32, and the other direction's by 0.02 eV on average (1% of the mean value), and by over 0.1 eV in 3 of 32. In tests, mostly of metals' grain boundaries, a new search in a cell of about twice the area changed the easiest direction's value by 0.15 eV on average (8% of the mean value), and by over 0.1 eV in 7 of 12, and the other direction's by 0.13 eV on average (6% of the mean value), and by over 0.1 eV in 3 of 11. One ordered boundary or interface at 0 K isn't a real one, which is more disordered and has many routes.", "lab_check": "This sort missed its lab check, of activation energies in metals. Differences between guests in one metal were off by 0.41 eV, or 148% of their measured size. Differences between metals' self-diffusion were off by 0.50 eV, or 54% of their measured size. Most guests' measurements are of the triple product, which includes segregation, and were compared with the route's top over the guest in the perfect crystal. The median of three of our higher-energy boundaries stood for a polycrystal. Each was taken in its easiest direction, though a real polycrystal needs the harder ones too.", "clean_boundary": {"method": "r²SCAN", "crystal": "fcc", "sigma": 5, "disorientation_deg": 36.87, "energy_J_m2": 0.581, "excess_volume_A": 0.32, "work_of_separation_J_m2": 1.65, "roomiest_hole_radius_A": 2.2, "roomiest_hole_radius_in_the_bulk_A": 2.05, "repeat_in_coincidence_cells": 4, "found_by": "A search of 2,314 trials on interatomic potentials, ranked by the learned PET-MAD, varied the grains' slide, the boundary's number of atoms and its repeat, at the crystal's composition. r²SCAN relaxed the lowest candidates, and this is the lowest of those that ended soundly, or the simplest that ties with it. Another form lies within 3% of its energy."}, "in_the_perfect_crystal": [{"defect": "H on a site", "searched": {"PET-MAD": {"starts": 5, "forms": 1}, "r²SCAN": {"forms": 1}}, "forms": [{"form": "A", "H": {"neighbours_A": {"Ag": [1.87, 1.88, 1.89]}, "next_atom_beyond_those_A": 3.26, "Voronoi_volume_A3": 14.9, "from_the_nearest_Ag_site_A": 1.53, "Bader_charge_e": -0.19}, "over_the_lowest_form_eV": {"r²SCAN": 0.0}}], "lowest_form_over_the_lowest_state_of_H_here_eV": {"r²SCAN": 0.67, "PBEsol": 0.86, "RPBE": 0.51}}, {"defect": "H as an interstitial", "searched": {"PET-MAD": {"starts": 23, "forms": 2, "paths": 8}, "r²SCAN": {"forms": 2, "paths": 1}}, "forms": [{"form": "A", "H": {"neighbours_A": {"Ag": [2.09, 2.09, 2.09, 2.09, 2.1, 2.1]}, "next_atom_beyond_those_A": 3.57, "Voronoi_volume_A3": 9.2, "Bader_charge_e": -0.21}, "over_the_lowest_form_eV": {"r²SCAN": 0.0}}, {"form": "B", "H": {"neighbours_A": {"Ag": [1.87, 1.88, 1.88, 1.88]}, "next_atom_beyond_those_A": 3.42, "Voronoi_volume_A3": 10.4, "Bader_charge_e": -0.2}, "over_the_lowest_form_eV": {"r²SCAN": 0.06}}], "lowest_form_over_the_lowest_state_of_H_here_eV": {"r²SCAN": 0.0, "PBEsol": 0.0, "RPBE": 0.0}, "main_hops": [{"hop": 1, "between_forms": ["A", "B"], "atoms_that_move_A": [["H", 1.78]], "H_at_the_top": {"neighbours_A": {"Ag": [1.81, 1.81, 1.81]}, "next_atom_beyond_those_A": 2.49, "Voronoi_volume_A3": 10.2, "Bader_charge_e": -0.18}, "top_over_its_two_ends_eV": {"r²SCAN": [0.18, 0.11]}, "top_over_the_lowest_form_eV": {"r²SCAN": 0.18}}], "lowest_route_in_any_direction": {"hops_in_a_repeat": 2, "repeat_A": 2.9, "highest_hop": 1, "migration_barrier_eV": {"r²SCAN": 0.18, "PBEsol": 0.25, "RPBE": 0.14}}}], "at_the_boundary": [{"defect": "H on a site", "searched": {"PET-MAD": {"starts": 35, "forms": 21}, "r²SCAN": {"forms": 4}}, "forms": [{"form": "A", "H": {"height_A": 1.22, "neighbours_A": {"Ag": [1.9, 1.91, 1.95, 2.19]}, "next_atom_beyond_those_A": 2.9, "Voronoi_volume_A3": 12.4, "from_the_nearest_Ag_site_A": 1.44, "Bader_charge_e": -0.21}, "host_atoms_well_off_their_sites": 1, "over_the_lowest_form_eV": {"r²SCAN": 0.0}}, {"form": "B", "H": {"height_A": 1.14, "neighbours_A": {"Ag": [1.87, 1.9, 1.92, 2.31]}, "next_atom_beyond_those_A": 2.88, "Voronoi_volume_A3": 12.4, "from_the_nearest_Ag_site_A": 1.43, "Bader_charge_e": -0.2}, "over_the_lowest_form_eV": {"r²SCAN": 0.07}}], "lowest_form_over_the_lowest_state_of_H_here_eV": {"r²SCAN": 0.19, "PBEsol": 0.19, "RPBE": 0.12}}, {"defect": "H as an interstitial", "searched": {"PET-MAD": {"starts": 139, "forms": 123, "paths": 1162}, "r²SCAN": {"forms": 41, "paths": 16, "further_tops_looked_at": 75}}, "forms": [{"form": "A", "H": {"height_A": 2.25, "neighbours_A": {"Ag": [1.99, 2.01, 2.02, 2.08, 2.12]}, "next_atom_beyond_those_A": 3.37, "Voronoi_volume_A3": 10.9, "Bader_charge_e": -0.21}, "over_the_lowest_form_eV": {"r²SCAN": 0.0}}, {"form": "B", "H": {"height_A": 2.26, "neighbours_A": {"Ag": [2.0, 2.01, 2.02, 2.08, 2.11]}, "next_atom_beyond_those_A": 3.4, "Voronoi_volume_A3": 10.9, "Bader_charge_e": -0.21}, "host_atoms_well_off_their_sites": 3, "over_the_lowest_form_eV": {"r²SCAN": 0.02}}, {"form": "C", "H": {"height_A": 1.32, "neighbours_A": {"Ag": [1.91, 1.92, 1.95, 2.04]}, "next_atom_beyond_those_A": 2.77, "Voronoi_volume_A3": 10.8, "Bader_charge_e": -0.2}, "host_atoms_well_off_their_sites": 3, "over_the_lowest_form_eV": {"r²SCAN": 0.04}}, {"form": "D", "H": {"height_A": 0.17, "neighbours_A": {"Ag": [1.92, 1.94, 1.95, 1.96]}, "next_atom_beyond_those_A": 3.02, "Voronoi_volume_A3": 11.5, "Bader_charge_e": -0.2}, "over_the_lowest_form_eV": {"r²SCAN": 0.07}}, {"form": "E", "H": {"height_A": 0.44, "neighbours_A": {"Ag": [1.87, 1.88, 1.9]}, "next_atom_beyond_those_A": 2.63, "Voronoi_volume_A3": 11.3, "Bader_charge_e": -0.2}, "over_the_lowest_form_eV": {"r²SCAN": 0.08}}, {"form": "F", "H": {"height_A": 0.52, "neighbours_A": {"Ag": [1.95, 1.95, 1.98, 1.98]}, "next_atom_beyond_those_A": 2.71, "Voronoi_volume_A3": 10.9, "Bader_charge_e": -0.2}, "host_atoms_well_off_their_sites": 2, "over_the_lowest_form_eV": {"r²SCAN": 0.09}}, {"form": "G", "H": {"height_A": 0.44, "neighbours_A": {"Ag": [1.9, 1.95, 2.01, 2.05]}, "next_atom_beyond_those_A": 2.94, "Voronoi_volume_A3": 11.1, "Bader_charge_e": -0.2}, "over_the_lowest_form_eV": {"r²SCAN": 0.1}}, {"form": "H", "H": {"height_A": 0.44, "neighbours_A": {"Ag": [1.9, 1.95, 2.02, 2.04]}, "next_atom_beyond_those_A": 2.96, "Voronoi_volume_A3": 11.2, "Bader_charge_e": -0.2}, "host_atoms_well_off_their_sites": 2, "over_the_lowest_form_eV": {"r²SCAN": 0.1}}, {"form": "I", "H": {"height_A": 1.16, "neighbours_A": {"Ag": [1.97, 1.97, 2.02, 2.02, 2.21]}, "next_atom_beyond_those_A": 3.15, "Voronoi_volume_A3": 10.5, "Bader_charge_e": -0.21}, "over_the_lowest_form_eV": {"r²SCAN": 0.11}}, {"form": "J", "H": {"height_A": 0.66, "neighbours_A": {"Ag": [1.93, 1.94, 1.98, 1.98]}, "next_atom_beyond_those_A": 2.79, "Voronoi_volume_A3": 11.3, "Bader_charge_e": -0.2}, "over_the_lowest_form_eV": {"r²SCAN": 0.11}}, {"form": "K", "H": {"height_A": 0.46, "neighbours_A": {"Ag": [1.98, 2.0, 2.0, 2.06]}, "next_atom_beyond_those_A": 2.8, "Voronoi_volume_A3": 11.3, "Bader_charge_e": -0.21}, "over_the_lowest_form_eV": {"r²SCAN": 0.12}}, {"form": "L", "H": {"height_A": 0.52, "neighbours_A": {"Ag": [1.95, 1.96, 2.08, 2.13, 2.28]}, "next_atom_beyond_those_A": 2.96, "Voronoi_volume_A3": 10.8, "Bader_charge_e": -0.2}, "over_the_lowest_form_eV": {"r²SCAN": 0.13}}], "lowest_form_over_the_lowest_state_of_H_here_eV": {"r²SCAN": 0.0, "PBEsol": 0.0, "RPBE": 0.0}, "main_hops": [{"hop": 1, "between_forms": ["G", "D"], "atoms_that_move_A": [["H", 2.04]], "H_at_the_top": {"height_A": 0.52, "neighbours_A": {"Ag": [1.91, 1.91, 2.04]}, "next_atom_beyond_those_A": 2.44, "Voronoi_volume_A3": 11.1, "Bader_charge_e": -0.2}, "top_over_its_two_ends_eV": {"r²SCAN": [0.05, 0.07]}, "top_over_the_lowest_form_eV": {"r²SCAN": 0.14}}, {"hop": 2, "between_forms": ["D", "I"], "atoms_that_move_A": [["H", 1.32]], "H_at_the_top": {"height_A": 0.77, "neighbours_A": {"Ag": [1.91, 1.91, 1.92]}, "next_atom_beyond_those_A": 2.41, "Voronoi_volume_A3": 10.9, "Bader_charge_e": -0.19}, "top_over_its_two_ends_eV": {"r²SCAN": [0.07, 0.04]}, "top_over_the_lowest_form_eV": {"r²SCAN": 0.15}}, {"hop": 3, "between_forms": ["H", "F"], "atoms_that_move_A": [["H", 1.94]], "H_at_the_top": {"height_A": 0.1, "neighbours_A": {"Ag": [1.83, 1.86, 1.9]}, "next_atom_beyond_those_A": 2.72, "Voronoi_volume_A3": 12.3, "Bader_charge_e": -0.2}, "top_over_its_two_ends_eV": {"r²SCAN": [0.05, 0.07]}, "top_over_the_lowest_form_eV": {"r²SCAN": 0.15}}, {"hop": 4, "between_forms": ["E", "K"], "atoms_that_move_A": [["H", 2.45]], "H_at_the_top": {"height_A": 0.01, "neighbours_A": {"Ag": [1.93, 1.95, 1.99]}, "next_atom_beyond_those_A": 2.3, "Voronoi_volume_A3": 11.3, "Bader_charge_e": -0.2}, "top_over_its_two_ends_eV": {"r²SCAN": [0.07, 0.04]}, "top_over_the_lowest_form_eV": {"r²SCAN": 0.15}}, {"hop": 5, "between_forms": ["K", "L"], "atoms_that_move_A": [["H", 2.08]], "H_at_the_top": {"height_A": 0.04, "neighbours_A": {"Ag": [1.93, 1.97, 2.02]}, "next_atom_beyond_those_A": 2.27, "Voronoi_volume_A3": 11.3, "Bader_charge_e": -0.2}, "top_over_its_two_ends_eV": {"r²SCAN": [0.04, 0.03]}, "top_over_the_lowest_form_eV": {"r²SCAN": 0.15}}, {"hop": 6, "between_forms": ["F", "L"], "atoms_that_move_A": [["Ag", 1.27], ["Ag", 1.21]], "Ag_at_the_top": {"height_A": 0.07, "neighbours_A": {"H": [2.03]}, "next_atom_beyond_those_A": 2.74, "Voronoi_volume_A3": 17.0, "Bader_charge_e": 0.03}, "top_over_its_two_ends_eV": {"r²SCAN": [0.07, 0.03]}, "top_over_the_lowest_form_eV": {"r²SCAN": 0.15}}, {"hop": 7, "between_forms": ["G", "J"], "atoms_that_move_A": [["H", 1.9]], "H_at_the_top": {"height_A": 0.44, "neighbours_A": {"Ag": [1.92, 1.95, 2.05, 2.4, 2.42, 2.48]}, "next_atom_beyond_those_A": 3.19, "Voronoi_volume_A3": 10.8, "Bader_charge_e": -0.2}, "top_over_its_two_ends_eV": {"r²SCAN": [0.06, 0.05]}, "top_over_the_lowest_form_eV": {"r²SCAN": 0.16}}, {"hop": 8, "between_forms": ["J", "I"], "atoms_that_move_A": [["H", 1.58]], "H_at_the_top": {"height_A": 0.98, "neighbours_A": {"Ag": [1.87, 1.88, 1.91]}, "next_atom_beyond_those_A": 2.48, "Voronoi_volume_A3": 10.9, "Bader_charge_e": -0.19}, "top_over_its_two_ends_eV": {"r²SCAN": [0.06, 0.07]}, "top_over_the_lowest_form_eV": {"r²SCAN": 0.17}}], "lowest_route_along_[001]": {"hops_in_a_repeat": 9, "repeat_A": {"[001]": 8.21, "[1-20]": 0.0}, "highest_hop": 6, "migration_barrier_eV": {"r²SCAN": 0.15, "PBEsol": 0.15, "RPBE": 0.16}}, "lowest_route_along_[1-20]": {"hops_in_a_repeat": 8, "repeat_A": {"[001]": 0.0, "[1-20]": 9.18}, "highest_hop": 8, "migration_barrier_eV": {"r²SCAN": 0.17, "PBEsol": 0.18, "RPBE": 0.15}}}], "result": {"in the perfect crystal": {"carried_in_r²SCAN_by": "H as an interstitial", "activation_energy_eV": {"r²SCAN": 0.18, "PBEsol": 0.25, "RPBE": 0.14}}, "along [001]": {"carried_in_r²SCAN_by": "H as an interstitial", "activation_energy_eV": {"r²SCAN": 0.15, "PBEsol": 0.15, "RPBE": 0.16}}, "along [1-20]": {"carried_in_r²SCAN_by": "H as an interstitial", "activation_energy_eV": {"r²SCAN": 0.17, "PBEsol": 0.18, "RPBE": 0.15}}, "segregation_energy_eV_negative_if_bound": {"r²SCAN": -0.18, "PBEsol": -0.16, "RPBE": -0.16}, "easiest_top_over_the_lowest_state_in_the_perfect_crystal_eV": {"r²SCAN": -0.02, "PBEsol": -0.01, "RPBE": 0.0}, "easiest_direction_less_the_perfect_crystal_eV": {"r²SCAN": -0.02, "PBEsol": -0.11, "RPBE": 0.02}, "agreement": "In PBEsol the activation energy is lower along the boundary. In r²SCAN and RPBE the difference is within 0.05 eV of zero. They span 0.13 eV, or 118% of the largest.", "with_the_segregation_energy_counted": {"about": "That difference plus the segregation energy is the change in the activation energy of the flux of H, while it's dilute and in equilibrium with the perfect crystal. A strongly bound one soon fills its sites, and then gains less.", "easiest_direction_less_the_perfect_crystal_eV": {"r²SCAN": -0.2, "PBEsol": -0.26, "RPBE": -0.14}, "agreement": "The methods agree on the sign. In r²SCAN, PBEsol and RPBE that flux has a lower activation energy along the boundary. They span 0.12 eV, or 46% of the largest."}, "log10_rates": {"about": "The common logarithm of (kT/h) exp(−E/kT), per second, with that activation energy as E. The prefactor is assumed, and entropies and correlation are left out, so it may be off by a few powers of ten.", "at_100_C": {"easiest direction": {"r²SCAN": 10.9, "PBEsol": 10.9, "RPBE": 10.9, "spread": 0.0}, "perfect crystal": {"r²SCAN": 10.5, "PBEsol": 9.5, "RPBE": 11.0, "spread": 1.5}}, "at_400_C": {"easiest direction": {"r²SCAN": 12.0, "PBEsol": 12.0, "RPBE": 12.0, "spread": 0.0}, "perfect crystal": {"r²SCAN": 11.8, "PBEsol": 11.3, "RPBE": 12.1, "spread": 0.8}}}}, "structures": {"of": "H as an interstitial, at the boundary, relaxed in r²SCAN", "cell_A": [[8.2101, 0.0, 0.0], [0.0, 9.1792, 0.0], [0.0, 0.0, 27.2499]], "boundary_at_z_A": 13.62, "symbols": "Ag Ag Ag Ag Ag Ag Ag Ag Ag Ag Ag Ag Ag Ag Ag Ag Ag Ag Ag Ag Ag Ag Ag Ag Ag Ag Ag Ag Ag Ag Ag Ag Ag Ag Ag Ag Ag Ag Ag Ag Ag Ag Ag Ag Ag Ag Ag Ag Ag Ag Ag Ag Ag Ag Ag Ag Ag Ag Ag Ag Ag Ag Ag Ag Ag Ag Ag Ag Ag Ag Ag Ag Ag Ag Ag Ag Ag Ag Ag Ag Ag Ag Ag Ag Ag Ag Ag Ag Ag Ag Ag Ag Ag Ag Ag Ag Ag Ag Ag Ag Ag Ag Ag Ag Ag Ag Ag Ag Ag Ag Ag Ag Ag Ag Ag Ag H", "lowest_form_A": [[0.47, 8.31, 0.43], [5.67, 8.31, 0.44], [3.07, 3.77, 0.56], [7.18, 5.92, 0.77], [3.08, 6.4, 1.29], [1.12, 1.72, 1.3], [5.04, 1.73, 1.3], [5.04, 6.32, 25.95], [1.12, 6.31, 25.95], [3.08, 1.81, 25.96], [7.18, 1.33, 26.48], [3.07, 8.36, 26.69], [5.67, 3.72, 26.81], [0.47, 3.72, 26.82], [3.08, 9.09, 2.2], [5.16, 4.58, 2.22], [1.0, 4.58, 2.23], [7.18, 0.13, 2.44], [0.97, 7.33, 3.06], [7.19, 2.81, 3.06], [5.18, 7.32, 3.07], [3.08, 2.73, 3.17], [7.18, 5.53, 3.99], [3.08, 5.51, 4.02], [1.07, 0.9, 4.09], [5.09, 0.91, 4.09], [5.14, 3.67, 4.95], [3.08, 8.23, 4.97], [1.02, 3.67, 4.97], [7.18, 8.24, 5.03], [1.03, 6.42, 5.85], [5.13, 6.42, 5.86], [7.19, 1.82, 5.86], [3.07, 1.83, 5.91], [3.08, 4.59, 6.77], [7.18, 4.59, 6.77], [1.03, 9.16, 6.83], [5.13, 9.15, 6.83], [5.14, 2.74, 7.68], [3.09, 7.33, 7.74], [1.02, 2.74, 7.74], [7.18, 7.33, 7.75], [1.03, 5.51, 8.58], [5.13, 5.51, 8.62], [7.18, 0.9, 8.63], [3.09, 0.9, 8.65], [3.12, 3.64, 9.51], [7.14, 3.65, 9.52], [5.13, 8.25, 9.61], [1.03, 8.21, 9.56], [5.13, 1.84, 10.45], [3.05, 6.41, 10.5], [1.03, 1.8, 10.52], [7.21, 6.41, 10.5], [1.03, 4.46, 11.18], [7.23, -0.02, 11.43], [3.04, -0.02, 11.44], [5.13, 4.68, 11.4], [3.18, 2.89, 12.33], [7.08, 2.9, 12.33], [5.13, 7.36, 12.33], [1.03, 7.94, 13.13], [5.14, 0.81, 13.05], [2.55, 5.53, 13.15], [7.73, 5.52, 13.16], [7.66, 0.96, 14.15], [2.62, 0.96, 14.16], [5.14, 5.4, 14.18], [1.03, 3.32, 14.32], [5.13, 2.77, 14.92], [7.05, 7.48, 14.94], [3.21, 7.47, 14.94], [5.13, 0.12, 15.87], [3.05, 4.59, 15.84], [7.22, 4.59, 15.85], [1.03, 9.05, 16.07], [7.23, 1.87, 16.76], [1.02, 6.38, 16.69], [3.03, 1.87, 16.77], [5.14, 6.45, 16.81], [1.03, 3.66, 17.64], [5.13, 3.67, 17.66], [7.14, 8.27, 17.74], [3.12, 8.27, 17.74], [3.07, 5.51, 18.58], [5.13, 0.95, 18.63], [7.2, 5.51, 18.6], [1.03, 0.94, 18.67], [7.18, 2.76, 19.51], [3.08, 2.76, 19.52], [1.02, 7.35, 19.5], [5.14, 7.34, 19.56], [5.12, 4.59, 20.41], [1.03, 4.58, 20.42], [7.18, 0.02, 20.48], [3.08, 0.01, 20.48], [3.07, 6.43, 21.32], [5.13, 1.85, 21.39], [7.19, 6.43, 21.38], [1.03, 1.85, 21.4], [7.18, 3.66, 22.22], [3.08, 3.65, 22.28], [1.02, 8.27, 22.28], [5.14, 8.27, 22.3], [5.08, 5.51, 23.15], [1.07, 5.5, 23.16], [3.08, 0.93, 23.23], [7.18, 0.95, 23.26], [3.08, 7.32, 24.08], [5.19, 2.74, 24.18], [7.19, 7.4, 24.18], [0.97, 2.74, 24.18], [7.18, 4.73, 24.81], [1.0, 9.18, 25.02], [5.16, 9.17, 25.03], [3.08, 4.5, 25.05], [1.02, -0.14, 11.37]], "top_of_the_easiest_route_A": [[0.47, 8.31, 0.43], [5.67, 8.31, 0.44], [3.07, 3.77, 0.56], [7.18, 5.92, 0.77], [3.08, 6.4, 1.29], [1.12, 1.72, 1.3], [5.04, 1.73, 1.3], [5.04, 6.32, 25.95], [1.12, 6.31, 25.95], [3.08, 1.81, 25.96], [7.18, 1.33, 26.48], [3.07, 8.36, 26.69], [5.67, 3.72, 26.81], [0.47, 3.72, 26.82], [3.08, 9.09, 2.2], [5.15, 4.58, 2.23], [1.0, 4.59, 2.23], [7.18, 0.13, 2.44], [0.97, 7.33, 3.07], [7.19, 2.81, 3.07], [5.19, 7.32, 3.08], [3.08, 2.73, 3.17], [7.18, 5.53, 4.0], [3.08, 5.52, 4.03], [1.07, 0.92, 4.09], [5.09, 0.92, 4.09], [5.14, 3.68, 4.96], [3.08, 8.24, 4.96], [1.01, 3.68, 4.98], [7.18, 8.24, 5.04], [1.02, 6.43, 5.87], [5.14, 6.43, 5.88], [7.19, 1.84, 5.87], [3.08, 1.85, 5.92], [3.08, 4.6, 6.79], [7.18, 4.6, 6.8], [1.04, 9.17, 6.82], [5.13, 9.18, 6.82], [5.14, 2.76, 7.71], [3.07, 7.34, 7.72], [1.02, 2.75, 7.76], [7.19, 7.33, 7.78], [1.02, 5.52, 8.61], [5.13, 5.52, 8.64], [7.2, 0.93, 8.62], [3.07, 0.94, 8.64], [3.08, 3.66, 9.54], [7.18, 3.68, 9.58], [5.12, 8.24, 9.55], [1.04, 8.27, 9.59], [5.2, 1.91, 10.46], [3.02, 6.48, 10.48], [0.96, 1.81, 10.64], [7.24, 6.38, 10.62], [1.04, 4.52, 11.28], [7.2, -0.08, 11.27], [3.14, 0.13, 11.34], [5.08, 4.7, 11.36], [3.19, 2.81, 12.33], [7.05, 3.16, 12.58], [4.98, 7.39, 12.33], [1.25, 7.74, 12.57], [5.33, 0.86, 13.09], [2.84, 5.41, 13.12], [8.28, 5.49, 13.65], [8.14, 0.87, 13.7], [2.76, 0.8, 14.09], [5.44, 5.39, 14.1], [1.17, 3.1, 14.68], [5.03, 2.8, 14.93], [7.08, 7.64, 14.86], [3.17, 7.39, 14.93], [5.05, 0.1, 15.88], [3.14, 4.68, 15.86], [7.19, 4.51, 15.98], [1.06, 9.1, 16.03], [7.24, 1.79, 16.6], [0.97, 6.38, 16.62], [3.02, 1.88, 16.75], [5.19, 6.46, 16.76], [1.05, 3.67, 17.66], [5.12, 3.65, 17.69], [7.16, 8.28, 17.7], [3.1, 8.24, 17.73], [3.07, 5.52, 18.58], [5.13, 0.93, 18.61], [7.2, 5.52, 18.63], [1.02, 0.93, 18.66], [7.19, 2.74, 19.46], [3.08, 2.75, 19.52], [1.02, 7.34, 19.49], [5.14, 7.34, 19.54], [5.12, 4.58, 20.42], [1.04, 4.58, 20.42], [7.18, 0.01, 20.46], [3.09, 0.0, 20.46], [3.07, 6.43, 21.32], [5.14, 1.84, 21.38], [7.19, 6.43, 21.39], [1.02, 1.84, 21.39], [7.18, 3.65, 22.21], [3.08, 3.65, 22.28], [1.02, 8.27, 22.27], [5.14, 8.27, 22.29], [5.08, 5.51, 23.15], [1.07, 5.5, 23.16], [3.08, 0.93, 23.22], [7.18, 0.94, 23.25], [3.08, 7.32, 24.08], [5.19, 2.74, 24.17], [7.19, 7.4, 24.18], [0.97, 2.74, 24.18], [7.18, 4.72, 24.8], [1.0, 9.18, 25.02], [5.16, 9.17, 25.02], [3.08, 4.5, 25.05], [6.74, -0.49, 13.15]]}, "run_times": ["search for forms and paths on the learned potential PET-MAD, 20 runs (108 to 117 atoms): 3 to 332 s each on 8 vCPUs (AMD EPYC, Intel Xeon).", "search for forms and paths on the learned potential PET-MAD (117 atoms): 3,710 s on 16 vCPUs (Intel Xeon).", "force constants on the learned potential PET-MAD, from which DFT's optimiser starts, 53 runs (116 to 117 atoms): 30 to 91 s each on 8 vCPUs (AMD EPYC, Intel Xeon).", "r²SCAN relaxations of forms, paths and saddles in the DFT code, 25 runs (116 to 117 atoms): 142 to 637 s each on 16 vCPUs (AMD EPYC, AMD EPYC 9755, Intel Xeon 6975P-C, Intel Xeon Platinum 8488C).", "r²SCAN single point, with a search for lower electronic states, in the DFT code, 4 runs (108 to 116 atoms): 171 to 1,143 s each on 16 vCPUs (AMD EPYC, AMD EPYC 9755, Intel Xeon 6975P-C).", "PBEsol stresses of the perfect crystal, for its lattice, in the DFT code (1 atoms): 7 s on 16 vCPUs (AMD EPYC).", "PBEsol single point, with a search for lower electronic states, in the DFT code, 3 runs (109 to 116 atoms): 89 to 541 s each on 16 vCPUs (AMD EPYC, Intel Xeon 6975P-C).", "RPBE stresses of the perfect crystal, for its lattice, in the DFT code (1 atoms): 5 s on 16 vCPUs (AMD EPYC).", "RPBE single point, with a search for lower electronic states, in the DFT code, 3 runs (109 to 116 atoms): 92 to 603 s each on 16 vCPUs (AMD EPYC, AMD EPYC 9755).", "r²SCAN relaxations of forms, paths and saddles in the DFT code, 43 runs (117 atoms): 10 to 80 s each on one H100.", "r²SCAN single point, with a search for lower electronic states, in the DFT code, 21 runs (116 to 117 atoms): 37 to 59 s each on one H100.", "PBEsol single point, with a search for lower electronic states, in the DFT code, 8 runs (108 to 117 atoms): 22 to 30 s each on one H100.", "RPBE single point, with a search for lower electronic states, in the DFT code, 7 runs (116 to 117 atoms): 24 to 34 s each on one H100.", "r²SCAN relaxations of forms, paths and saddles in the DFT code, 3 runs (108 to 109 atoms): 125 to 373 s each on 8 vCPUs (AMD EPYC).", "PBEsol single point, with a search for lower electronic states, in the DFT code (108 atoms): 28 s on one H200.", "RPBE single point, with a search for lower electronic states, in the DFT code, 2 runs (108 atoms): 14 to 16 s each on one H200.", "r²SCAN single point, with a search for lower electronic states, in the DFT code, 3 runs (109 atoms): 34 to 49 s each on one H200."]}